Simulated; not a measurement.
{"formula": "Ba7Fe(BO3)6", "space_group": "P-1", "property": "magnetic ground state among collinear orders", "method": {"name": "r²SCAN", "program": "dft", "known_error": "On insulators without a U in our tests, it told rightly whether a magnet has a net moment or is an antiferromagnet in 124 of 135, missed measured ordered moments by 0.4 μB on average, and gave an order to 9 of 22 that really have none. Its competing phases and elements may have used any of our builds. Put on one zero, their energies agreed within 0.13 meV per atom in nine of ten, but about one magnetic run in fifty ended in another state."}, "notes": ["The moments are spins alone, and a site's is that within a sphere whose radius is about 0.4 of its atom's shortest bond.", "A label such as O7 counts that element's sites, in the structure's order."], "caution": "Some of these results are doubtful; see the notes after them.", "structure": {"cell": {"a": 8.081, "b": 8.091, "c": 8.336, "alpha": 106.02, "beta": 105.34, "gamma": 105.82}, "sites": [["Ba", "1a", 0, 0, 0], ["Ba", "2i", 0.1712, 0.6586, 0.2648], ["Ba", "2i", 0.2665, 0.1691, 0.6628], ["Ba", "2i", 0.342, 0.7243, 0.8264], ["Fe", "1h", 0.5, 0.5, 0.5], ["B", "2i", 0.0666, 0.3116, 0.3855], ["B", "2i", 0.3127, 0.3858, 0.0583], ["B", "2i", 0.3782, 0.069, 0.3156], ["O", "2i", 0.0021, 0.3067, 0.2157], ["O", "2i", 0.0409, 0.7725, 0.5367], ["O", "2i", 0.2031, 0.0067, 0.3127], ["O", "2i", 0.2081, 0.4492, 0.9488], ["O", "2i", 0.2549, 0.4226, 0.4972], ["O", "2i", 0.3107, 0.2087, 0.9951], ["O", "2i", 0.4279, 0.5038, 0.2347], ["O", "2i", 0.4525, 0.9604, 0.225], ["O", "2i", 0.4997, 0.2553, 0.4265]], "relaxed_in": "r²SCAN", "starting_structure": "a guess, made by putting other elements into another crystal's structure, and relaxing or resizing it with learned potentials"}, "values": {"magnetic_order": "ferromagnetic", "kind_of_order_is_decided_in_this_method": false, "net_moment_μB_per_formula_unit": 4.0, "magnetisation_T": 0.099, "site_moments_μB": {"Fe": 3.31, "O7": 0.09, "O5": 0.03}, "list_of_orders_from_another_structure_or_filling": [{"order": "spins opposed in all of the Fe–Fe pairs at 8.09 Å and all at 8.34 Å", "energy_meV_per_magnetic_atom": -0.1}, {"order": "spins opposed in half of the Fe–Fe pairs at 8.09 Å and none at 8.34 Å", "energy_meV_per_magnetic_atom": 0.0}, {"order": "parallel spins", "energy_meV_per_magnetic_atom": 0}, {"order": "spins opposed in none of the Fe–Fe pairs at 8.09 Å and all at 8.34 Å", "energy_meV_per_magnetic_atom": 0.1}]}, "ground_state": {"method": "r²SCAN", "program": "dft", "energy_above_hull_meV_per_atom": 15}, "notes_on_the_results": {"notes": ["By their coarse meshes of k-points, the list's energies can be several meV off.", "The runs in the list of orders had another structure, spin state or filling of the orbitals than the ground state, so their energies don't measure the coupling of its spins.", "The crystal's relaxation began in space group R-3 with 32 atoms in the primitive cell, and didn't keep that symmetry.", "The magnetic order is undecided, since the lowest states are too close to rank with confidence. One of them has opposed spins and no net moment, and the values are for another. The spins lie 8.1 Å or more apart and hardly couple, so they would be paramagnetic at all but the lowest temperatures.", "This is the lowest state found from 12 collinear starts. The list's distances and energies, per Fe, are from rougher runs with fewer k-points, on one structure close to the final one. With the two compared states relaxed and with the full k-points, the best other state lies within 0.1 meV per Fe of it. In the rougher runs, an opposed order at +0.1 meV per Fe has a gap in r²SCAN that is 0.05 eV wider than parallel spins'.", "The starting structure's symmetry leaves electrons in a partly filled degenerate level, so strains that split it were tried too, and led to this state.", "Parallel spins gain 115 meV per Fe on leaving the crystal's symmetry, under which the electrons share a degenerate level's orbitals equally. That comes from filling some of those orbitals rather than others, together with the distortion, and mostly from the filling if the atoms hardly move.", "Other spin states of Fe were relaxed from the one that is given, of a net 4 μB per Fe, with any net moment held. They kept its symmetry, so another distortion could lower them. The state of 2 μB lies 295 meV per Fe higher. Removing the spin costs 2.0 eV with no atom moved, so that wasn't relaxed.", "Without a U, the gap in r²SCAN of a compound with moments on an open d shell can be several times too narrow."]}}